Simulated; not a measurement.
{"formula": "Cs2CoVSe4", "space_group": "Fddd", "property": "orbital make-up of the electronic states", "method": {"name": "r²SCAN+rVV10, with Löwdin's projections of the states", "program": "our DFT code", "known_error": "In our tests on 61 crystals, our DFT code and VASP agreed within 0.05 eV on a centre and 1 point on a share nine times in ten, but another choice of orbitals often changes a share by 10 to 60% of itself, and typically moves a centre by 0.1 eV, or by 0.3 for an early metal's d and 0.7 for a metal's p."}, "notes": ["Our DFT code projects the states on free atoms' orbitals, made orthogonal by Löwdin's method, and our own script averages over energy, so counts and shares are approximate.", "A shell's centre is the mean energy of the middle 80% of its filled states, over all its element's atoms, and its marks are the means around their 10% and 90% points. Its count includes its share of the bonds, so a formally empty shell has one too.", "Energies are from the valence-band top, and states are counted down to −12 eV, or −17 for Cs 5p, V 3d and Se 4p. A shell may have gaps between its marks, so its centre is a mean and needn't be a level. Weight in a distant band can pull a mark far out, and the centre too.", "The shares of the highest filled and the lowest empty state are means over any states that are degenerate with them. Those within 0.3 eV can differ, since a flatter band nearby can outweigh that state.", "The rest of the states lies in shells that aren't named, such as most elements' outer s, or in no orbital, as between the atoms. Most metals' empty p shells aren't projected on, so their neighbours' counts and shares take in part of that weight.", "The empty d shell of Cs isn't projected on, so the other atoms' shares take in part of that weight.", "These states are calculated without spin–orbit coupling, which would split Cs 5p and Se 4p.", "The remaining notes are on the crystal's structure and ground state.", "r²SCAN's large moments can open a gap in a chalcogenide or pnictide of Fe, Co or Ni that is really a metal, as FeSe is, though a real gap may also be over twice as wide.", "r²SCAN+rVV10 can choose the wrong magnetic order, or give one to a crystal that really has none."], "caution": "The crystal's structure or ground state is in some doubt; see the notes after the results.", "structure": {"origin_choice": 2, "cell": {"a": 5.646, "b": 14.284, "c": 25.046}, "sites": [["Cs", "16g", 0.125, 0.125, 0.447], ["Co", "8a", 0.125, 0.125, 0.125], ["V", "8b", 0.125, 0.125, 0.625], ["Se", "32h", 0.1174, 0.2825, 0.9276]], "relaxed_in": "r²SCAN+rVV10", "starting_structure": "a guess, made by putting other elements into another crystal's structure, and relaxing or resizing it with learned potentials"}, "values": {"filled_shells": {"Cs 5p": {"electrons_per_atom": 6.0, "centre_eV": -8.91, "lower_mark_eV": -9.1, "upper_mark_eV": -8.8}, "Co 3d": {"electrons_per_atom": 7.6, "centre_eV": -2.5, "lower_mark_eV": -4.4, "upper_mark_eV": -0.5}, "V 3d": {"electrons_per_atom": 3.8, "centre_eV": -2.67, "lower_mark_eV": -5.4, "upper_mark_eV": -0.9}, "Se 4p": {"electrons_per_atom": 4.8, "centre_eV": -2.99, "lower_mark_eV": -4.5, "upper_mark_eV": -1.3}}, "shares_within_0.3_eV_of_the_valence_band_top_percent": {"Co 3d": 63, "Se 4p": 31, "V 3d": 4, "the rest": 2}, "shares_within_0.3_eV_of_the_conduction_band_bottom_percent": {"V 3d": 46, "Co 3d": 26, "Se 4p": 23, "the rest": 5}, "shares_of_the_highest_filled_state_percent": {"Co 3d": 64, "Se 4p": 34, "V 3d": 1, "the rest": 2}, "shares_of_the_lowest_empty_state_percent": {"V 3d": 53, "Co 3d": 19, "Se 4p": 19, "the rest": 9}}, "ground_state": {"method": "r²SCAN+rVV10", "program": "our DFT code", "energy_above_hull_meV_per_atom": 0, "magnetic_order": "antiferromagnetic", "kind_of_order_is_decided_in_this_method": false}, "notes_on_the_results": {"notes": ["The highest energy at which Cs 5p holds most of the states is −8.71 eV, and the next band begins 3.55 eV above that.", "The remaining notes are on the crystal's structure and ground state.", "The magnetic order is undecided, since the lowest states are too close to rank with confidence.", "In its magnetic order, a distortion strains the crystal by up to 1.3% and shifts atoms by up to 0.08 Å, which is averaged out in the structure that is given."]}, "run_times": {"this_property": ["Our DFT code, r²SCAN+rVV10 single point with density of states (32 atoms, 54 k-points, 200-point k-mesh for the density of states, spin-polarised): 7.2 min on 16 vCPUs (Intel Xeon)."]}}